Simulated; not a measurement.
{"material": "Fm-3m Rh(100) on Fm-3m NiO(100)", "family": "metals on semiconductors and insulators", "design": {"substrate": "NiO", "film": "Rh", "fit": 1}, "method": "One abrupt interface between two stoichiometric slabs in vacuum, at 0 K, with the film strained to the substrate. Indices are on the axes of each space group's standard setting. Each crystal was relaxed beforehand in r²SCAN+rVV10 in VASP. The learned potential PET-MAD ranked its faces and endings, and with D3 chose the arrangement, and but for magnetic metals and some other magnets set the film's thinning and inner displacements and each slab's far face, which DFT holds as they are. r²SCAN+rVV10 in our DFT code (PAW, 480 eV, dipole correction) relaxed up to 6 Å on each side of the interface, and the same atoms of each slab alone, for up to three pairs of endings. The values are those of the pair with the highest work of separation less the cost of its two cuts, which is the potential's less what the bare slabs gain in DFT. Band edges are those of the unstrained bulk crystals in HSE06, plus any spin–orbit shift from r²SCAN in VASP, lined up by the atoms' potentials in each slab's middle, and followed to the interface along any field there.", "check_against_measurements": {"summary": "The barriers were compared with published measurements on 249 pairs, whatever face was measured and with a pair's two barriers related by its measured gap, and were 0.45 eV off for electrons and 0.53 for holes (root mean square), with the largest misses on wide gaps. Their differences between two substrates under one metal beat predicting none, though for electrons only narrowly without the gaps of over 5 eV, but those between two metals on one substrate didn't: they were 0.44 eV off against 0.38, though 70% of those measured at 0.2 eV or more had the right sign. The works were compared with those of 62 pairs, mostly from liquid drops on ceramics or glass and then raised by 28% (the median by which the solid metals' calculated surface energies exceed their liquids' measured surface tensions), and were 0.76 J/m² too high on average, most of all on nitrides, SiC and diamond, and their differences were worse than predicting none (1.04 against 0.54 J/m²). The dipole is unchecked. Where two metals' barriers were calculated to differ by 0.65 eV or more, the measured difference was typically a third of that, so a ranking of metals is the calculation's, and may not hold in real contacts. The 25 electron barriers that were calculated at 0.6 eV or less, with 1.5 eV or more for holes, were 0.5 eV too low on average. About a fifth of the library was added after this comparison: most of its magnets, ordered alloys and semimetals, every crystal of over 24 atoms, and those with Pr, Nd or a noble gas. Eleven electron barriers with those metals, seven of them Cr's, were then 0.77 eV off, or 0.43 without Cr on BN, which was 2.2 eV too low. Three more were stopped unfinished.", "properties": {"electron barrier": {"bar": "missed, with an error in a change of substrate of 0.63 eV, against a bar of 0.40 and 1.31 for predicting no change", "least_change_taken_as_resolved": "0.65 eV"}, "hole barrier": {"bar": "missed, with an error in a change of substrate of 0.80 eV, against a bar of 0.40 and 1.71 for predicting no change", "least_change_taken_as_resolved": "0.8 eV"}}, "failed": {"a barrier's change between two metals on one substrate": "an error of 0.44 eV, against a bar of 0.40 and 0.38 for predicting no change", "work of separation": "an error in a change of 1.04 J/m², against a bar of 0.45 and 0.54 for predicting no change"}}, "known_limit": "Against measurements of liquid metals on crystals with a gap, this method's works of separation did worse than predicting no change. They are those of ideal, clean faces, and can be many times the measured ones, above all on diamond, SiC and nitrides. Our DFT code often warns that a k-mesh, which is shifted off Γ, lacks the crystal's symmetry. For 107 bulk crystals with that warning, the HSE06 gaps were within 0.1 eV of VASP's. Its effect on the slabs is untested.", "warnings": ["HSE06 can miss a magnet's gap by over 1 eV. It makes those of iron(III)'s and chromium(III)'s oxides too wide, and those of manganese(II)'s compounds too narrow.", "Nothing tests how far the two crystals would react in time, or whether this interface could be grown. Other faces, endings or oxygen contents can give very different values."], "substrate": {"formula": "NiO", "space_group": "Fm-3m", "lattice_lengths_A": [4.149, 4.149, 4.149], "face": "(100)", "cells_in_the_ending": 1, "outer_planes_before_relaxing": "Ni₂O₂, Ni₂O₂ at 2.1 Å", "on_the_relaxed_bare_face": "each element's outermost atom lies at a depth of 0.0 Å for O and 0.0 Å for Ni", "space_group_note": "The group is that without the spins. The cell was relaxed in a magnetic order of lower symmetry.", "hse06_gap_eV": 4.63, "r2scan_rvv10_gap_without_spin_orbit_coupling_eV": 2.4, "spin_orbit_coupling_included": false, "bare_ionisation_energy_eV": 6.06, "bare_electron_affinity_eV": 1.43}, "film": {"formula": "Rh", "space_group": "Fm-3m", "lattice_lengths_A": [3.795, 3.795, 3.795], "face": "(100)", "cells_in_the_ending": 1, "outer_planes_before_relaxing": "Rh, Rh at 1.9 Å", "note": "The lattice lengths are the unstrained crystal's, and the bare levels the strained film's.", "bare_work_function_eV": 5.19}, "fit": "5 cells of Rh(100) on 2 of NiO(100), with [031] along [01-1], in 34.4 Å² and 107 atoms; the film is strained by −2.1% and −2.3% in the plane and +2.0% along its normal", "values": {"electron_barrier_eV": 2.73, "hole_barrier_eV": 1.89, "work_of_separation_J_per_m2": 1.95, "shortest_distance_across_A": 2.16, "interface_dipole_eV": 1.02}, "standard_errors": {}, "definitions": {"electron_barrier_eV": "The substrate's conduction edge less the Fermi level.", "hole_barrier_eV": "The Fermi level less the substrate's valence edge.", "work_of_separation_J_per_m2": "The energy to part the interface into two relaxed slabs, with the film still strained.", "shortest_distance_across_A": "The shortest distance between an atom of the substrate and one of the film.", "interface_dipole_eV": "How far joining raises the film's levels against the substrate's, from where a common vacuum level puts them."}, "search": ["the learned potential PET-MAD, with D3's dispersion, relaxed 32 placings, and has a work of separation of 1.37 J/m² for this one", "NiO ends, before relaxing and in one cell of its face, in Ni₂O₂, Ni₂O₂ at 2.1 Å", "the potential has no spin, and was given Mg in place of Ni"], "other_endings": [], "bonding": "shortest distance across 2.16 Å (Rh–O, the film's atom first); contacts within 1.17 times their covalent radii and 0.7 Å of both atoms' shortest: Rh–O 2.9 per nm² at 2.16 Å, Rh–Ni 11.6 per nm² at 2.58–2.59 Å", "magnetism": ["bulk NiO is antiferromagnetic, with 1.6 µB on Ni, which came lowest from 3 collinear starts in VASP's r²SCAN before it was relaxed, by 170 meV for each magnetic atom; longer and non-collinear orders weren't tried, and the real crystal's may differ", "in our DFT code's spheres, which differ from VASP's, its magnetic atoms nearest the interface have 1.5 µB on Ni, against 1.6 µB on Ni at the bare face; inside the slab they have 1.6 µB on Ni", "NiO's cells are counted as magnetic ones, and its slab's moments needn't cancel", "with spins started as in the bulk, the joined cell has −0.1 µB, and its parts 0.0"], "moments_of_the_structures_atoms_bohr_magnetons": [1.56, 0.06, -1.56, -0.06, 1.58, -0.03, -1.58, 0.03, 1.56, -0.0, -1.56, 0.0, 1.57, -0.0, -1.57, 0.0, 1.57, -0.0, -1.57, 0.0, 1.57, 0.0, -1.57, -0.0, 1.57, -0.0, -1.56, 0.01, 1.55, 0.01, -1.54, -0.01, 1.46, -0.05, -1.46, 0.03, 1.56, 0.06, -1.56, -0.06, 1.58, -0.03, -1.58, 0.03, 1.56, -0.0, -1.56, 0.0, 1.57, -0.0, -1.57, 0.0, 1.57, -0.0, -1.57, -0.0, 1.57, 0.0, -1.57, -0.0, 1.57, 0.01, -1.56, 0.0, 1.55, 0.01, -1.55, -0.01, 1.46, -0.03, -1.46, 0.01, 0.0, -0.0, -0.0, -0.01, 0.0, -0.07, -0.15, 0.0, 0.0, -0.0, 0.02, 0.01, 0.06, -0.08, 0.0, 0.0, -0.0, 0.01, -0.02, 0.06, 0.03, -0.01, 0.0, -0.0, 0.0, 0.02, 0.0, 0.01, 0.0, 0.01, 0.01, -0.02, 0.02, -0.06, 0.05], "structure": {"cell_A": [[0.0, 5.862, 0.0], [-5.873, 0.0, 0.0], [0.0, 0.0, 44.8]], "symbols": "Ni O Ni O Ni O Ni O Ni O Ni O Ni O Ni O Ni O Ni O Ni O Ni O Ni O Ni O Ni O Ni O Ni O Ni O Ni O Ni O Ni O Ni O Ni O Ni O Ni O Ni O Ni O Ni O Ni O Ni O Ni O Ni O Ni O Ni O Ni O Ni O Rh Rh Rh Rh Rh Rh Rh Rh Rh Rh Rh Rh Rh Rh Rh Rh Rh Rh Rh Rh Rh Rh Rh Rh Rh Rh Rh Rh Rh Rh Rh Rh Rh Rh Rh", "substrate_atoms": 72, "positions_from_the_learned_potential_A": [[-2.94, 5.84, 6.96], [-1.47, 1.44, 6.95], [-2.94, 2.91, 6.97], [-1.47, 4.37, 6.95], [-1.47, 1.44, 9.06], [-2.94, 2.91, 9.08], [-1.47, 4.37, 9.06], [-2.94, 5.84, 9.08], [-2.94, 2.91, 11.17], [-1.47, 4.37, 11.18], [-2.94, 5.84, 11.16], [-1.47, 1.44, 11.18], [-1.47, 4.37, 13.28], [-2.94, 5.84, 13.28], [-1.47, 1.44, 13.28], [-2.94, 2.91, 13.28], [-2.94, 5.84, 15.35], [-1.47, 1.45, 15.35], [-2.94, 2.91, 15.35], [-1.47, 4.38, 15.35], [-1.47, 1.45, 17.42], [-2.94, 2.92, 17.42], [-1.47, 4.38, 17.42], [-2.94, 5.85, 17.42], [-2.94, 2.92, 19.54], [-1.47, 4.38, 19.5], [-2.94, 5.85, 19.54], [-1.47, 1.45, 19.51], [-1.47, 4.38, 21.65], [-2.94, 5.84, 21.61], [-1.47, 1.45, 21.64], [-2.94, 2.93, 21.61], [-2.94, 0.02, 23.8], [-1.46, 1.45, 23.66], [-2.9, 2.92, 23.8], [-1.47, 4.38, 23.68], [-0.0, 5.84, 6.96], [-4.41, 1.44, 6.95], [-0.0, 2.91, 6.97], [-4.41, 4.37, 6.95], [-4.41, 1.44, 9.06], [-0.0, 2.91, 9.08], [-4.41, 4.37, 9.06], [-0.0, 5.84, 9.08], [-0.0, 2.91, 11.17], [-4.41, 4.37, 11.18], [-0.0, 5.84, 11.16], [-4.41, 1.44, 11.18], [-4.4, 4.37, 13.28], [-5.87, 5.84, 13.28], [-4.4, 1.44, 13.28], [-5.87, 2.91, 13.28], [-5.87, 5.84, 15.35], [-4.4, 1.45, 15.35], [-5.87, 2.91, 15.35], [-4.4, 4.38, 15.35], [-4.4, 1.45, 17.42], [-5.87, 2.92, 17.42], [-4.4, 4.38, 17.42], [-5.87, 5.85, 17.42], [-5.87, 2.92, 19.54], [-4.4, 4.38, 19.5], [-5.87, 5.85, 19.54], [-4.4, 1.45, 19.5], [-4.4, 4.38, 21.64], [-5.86, 5.84, 21.61], [-4.4, 1.45, 21.65], [-5.86, 2.92, 21.61], [-0.03, 5.84, 23.8], [-4.4, 1.45, 23.68], [-5.86, 2.88, 23.8], [-4.4, 4.38, 23.83], [-3.22, 2.02, 37.85], [-4.98, 2.61, 35.98], [-0.87, 3.19, 34.06], [-4.98, 2.61, 32.13], [-0.87, 3.19, 30.2], [-4.97, 2.63, 28.27], [-0.88, 3.19, 26.45], [-0.87, 3.19, 37.85], [-2.63, 3.78, 35.98], [-4.4, 4.37, 34.06], [-2.63, 3.78, 32.13], [-4.4, 4.37, 30.22], [-2.66, 3.79, 28.27], [-4.4, 4.37, 26.15], [-2.04, 5.54, 37.85], [-3.81, 0.26, 35.98], [-5.57, 0.85, 34.06], [-3.81, 0.26, 32.13], [-5.57, 0.85, 30.2], [-3.81, 0.23, 28.27], [-5.57, 0.86, 26.45], [-5.57, 0.85, 37.85], [-1.46, 1.43, 35.98], [-3.22, 2.02, 34.06], [-1.46, 1.43, 32.13], [-3.22, 2.02, 30.2], [-1.46, 1.43, 28.28], [-3.22, 2.01, 26.45], [-4.39, 4.37, 37.85], [-0.28, 4.95, 35.98], [-2.05, 5.54, 34.06], [-0.29, 4.95, 32.13], [-2.05, 5.54, 30.2], [-0.26, 4.94, 28.27], [-2.03, 5.54, 26.44]], "relaxed_positions_A": [[-2.94, 5.84, 6.96], [-1.47, 1.44, 6.95], [-2.94, 2.91, 6.97], [-1.47, 4.37, 6.95], [-1.47, 1.44, 9.06], [-2.94, 2.91, 9.08], [-1.47, 4.37, 9.06], [-2.94, 5.84, 9.08], [-2.94, 2.91, 11.17], [-1.47, 4.37, 11.18], [-2.94, 5.84, 11.16], [-1.47, 1.44, 11.18], [-1.47, 4.37, 13.28], [-2.94, 5.84, 13.28], [-1.47, 1.44, 13.28], [-2.94, 2.91, 13.28], [-2.94, 5.84, 15.35], [-1.47, 1.45, 15.35], [-2.94, 2.91, 15.35], [-1.47, 4.38, 15.35], [-1.47, 1.45, 17.42], [-2.94, 2.92, 17.42], [-1.47, 4.38, 17.42], [-2.94, 5.85, 17.42], [-2.94, 2.92, 19.52], [-1.47, 4.39, 19.51], [-2.94, 5.85, 19.52], [-1.47, 1.45, 19.51], [-1.47, 4.39, 21.61], [-2.95, 5.84, 21.61], [-1.47, 1.46, 21.57], [-2.95, 2.94, 21.61], [-2.93, 0.04, 23.73], [-1.47, 1.47, 23.54], [-2.91, 2.92, 23.74], [-1.47, 4.41, 23.64], [-0.0, 5.84, 6.96], [-4.41, 1.44, 6.95], [-0.0, 2.91, 6.97], [-4.41, 4.37, 6.95], [-4.41, 1.44, 9.06], [-0.0, 2.91, 9.08], [-4.41, 4.37, 9.06], [-0.0, 5.84, 9.08], [-0.0, 2.91, 11.17], [-4.41, 4.37, 11.18], [-0.0, 5.84, 11.16], [-4.41, 1.44, 11.18], [-4.4, 4.37, 13.28], [-5.87, 5.84, 13.28], [-4.4, 1.44, 13.28], [-5.87, 2.91, 13.28], [-5.87, 5.84, 15.35], [-4.4, 1.45, 15.35], [-5.87, 2.91, 15.35], [-4.4, 4.38, 15.35], [-4.4, 1.45, 17.42], [-5.87, 2.92, 17.42], [-4.4, 4.38, 17.42], [-5.87, 5.85, 17.42], [-5.87, 2.92, 19.52], [-4.4, 4.39, 19.52], [-5.87, 5.85, 19.52], [-4.4, 1.45, 19.51], [-4.4, 4.39, 21.62], [-5.86, 5.84, 21.61], [-4.4, 1.46, 21.61], [-5.86, 2.94, 21.6], [-0.03, 5.88, 23.73], [-4.4, 1.47, 23.63], [-5.88, 2.9, 23.73], [-4.41, 4.4, 23.8], [-3.21, 2.01, 37.58], [-4.98, 2.6, 35.72], [-0.87, 3.19, 33.79], [-4.98, 2.6, 31.86], [-0.87, 3.19, 29.92], [-4.98, 2.62, 28.0], [-0.87, 3.18, 26.15], [-0.86, 3.19, 37.58], [-2.63, 3.77, 35.72], [-4.39, 4.36, 33.79], [-2.63, 3.77, 31.86], [-4.39, 4.36, 29.94], [-2.65, 3.77, 28.0], [-4.39, 4.36, 25.96], [-2.04, 5.53, 37.58], [-3.8, 0.25, 35.72], [-5.56, 0.84, 33.79], [-3.8, 0.25, 31.86], [-5.57, 0.84, 29.92], [-3.8, 0.24, 28.0], [-5.57, 0.84, 26.15], [-5.56, 0.84, 37.58], [-1.45, 1.43, 35.72], [-3.22, 2.01, 33.79], [-1.45, 1.43, 31.86], [-3.22, 2.01, 29.92], [-1.46, 1.43, 28.0], [-3.21, 2.01, 26.14], [-4.39, 4.36, 37.58], [-0.28, 4.94, 35.72], [-2.04, 5.53, 33.79], [-0.28, 4.94, 31.86], [-2.04, 5.53, 29.92], [-0.26, 4.95, 28.0], [-2.04, 5.54, 26.14]], "largest_force_eV_per_A": 0.035}, "run_times": ["structure search with the learned potential PET-MAD and D3 (107 atoms): 172 s on 16 vCPUs (AMD EPYC).", "r²SCAN+rVV10 potentials and edges of a bulk crystal in our DFT code (4 atoms): 7 s on 16 vCPUs (AMD EPYC).", "HSE06 band edges of a bulk crystal in our DFT code (4 atoms): 9 s on 16 vCPUs (AMD EPYC).", "r²SCAN+rVV10 relaxation of a slab in our DFT code, 3 runs (35 to 107 atoms): 20 to 3,249 s each on 16 vCPUs (AMD EPYC).", "r²SCAN+rVV10 single point of a slab in our DFT code (107 atoms): 556 s on 60 vCPUs (Intel Xeon).", "r²SCAN+rVV10 single point of a slab in our DFT code, 2 runs (35 to 72 atoms): 36 to 170 s each on 16 vCPUs (AMD EPYC)."]}